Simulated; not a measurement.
{"formula": "Pt3Se4", "space_group": "Fd-3m", "property": "orbital make-up of the electronic states", "method": {"name": "r²SCAN, with Löwdin's projections of the states", "program": "our DFT code", "known_error": "In our tests on 61 crystals, our DFT code and VASP agreed within 0.05 eV on a centre and 1 point on a share nine times in ten, but another choice of orbitals often changes a share by 10 to 60% of itself, and typically moves a centre by 0.1 eV, or by 0.3 for an early metal's d and 0.7 for a metal's p."}, "notes": ["Our DFT code projects the states on free atoms' orbitals, made orthogonal by Löwdin's method, and our own script averages over energy, so counts and shares are approximate.", "A shell's centre is the mean energy of the middle 80% of its filled states, over all its element's atoms, and its marks are the means around their 10% and 90% points. Its count includes its share of the bonds, so a formally empty shell has one too.", "Energies are from the Fermi level, and states are counted down to −12 eV, or −17 for Se 4p. A shell may have gaps between its marks, so its centre is a mean and needn't be a level. Weight in a distant band can pull a mark far out, and the centre too.", "Densities of states are of both spins, and are converged to about 5%, except beside narrow peaks and in dips. Those at the Fermi level are averaged over about 0.1 eV, so beside a steep edge they take in its tail.", "The rest of the states lies in shells that aren't named, such as most elements' outer s, or in no orbital, as between the atoms. Most metals' empty p shells aren't projected on, so their neighbours' counts and shares take in part of that weight.", "These states are calculated without spin–orbit coupling, which would split Pt 5d and Se 4p."], "structure": {"origin_choice": 2, "cell": {"a": 10.526}, "sites": [["Pt", "8a", 0.125, 0.125, 0.125], ["Pt", "16d", 0.5, 0.5, 0.5], ["Se", "32e", 0.2599, 0.2599, 0.2599]], "relaxed_in": "r²SCAN", "starting_structure": "a guess, made by putting other elements into another crystal's structure, and relaxing or resizing it with learned potentials"}, "values": {"filled_shells": {"Pt 5d": {"electrons_per_atom": 8.7, "centre_eV": -3.96, "lower_mark_eV": -6.4, "upper_mark_eV": -1.7}, "Se 4p": {"electrons_per_atom": 4.3, "centre_eV": -4.72, "lower_mark_eV": -7.2, "upper_mark_eV": -1.3}}, "states_at_the_fermi_level_per_eV_per_atom": 0.27, "mean_states_per_eV_per_atom_in_ranges_from_the_fermi_level": {"−1.5 to 0 eV": 0.44, "−0.3 to 0 eV": 0.24, "0 to 0.3 eV": 0.34, "0 to 1.5 eV": 0.6}, "shares_at_the_fermi_level_percent": {"Se 4p": 48, "Pt 5d": 40, "the rest": 12}, "states_at_the_fermi_level_per_eV_per_atom_of_its_element": {"Pt 5d": 0.26, "Se 4p": 0.23}}, "ground_state": {"method": "r²SCAN", "program": "our DFT code", "energy_above_hull_meV_per_atom": 86, "magnetic_order": "none"}, "notes_on_the_results": {"notes": ["Within 1.5 eV of the Fermi level the density of states, per eV and atom and averaged over about 0.1 eV, is highest (0.90) at +0.80 eV. Within 1.5 eV of the Fermi level it is lowest (0.24) at −0.10 eV.", "The remaining notes are on the crystal's structure and ground state.", "Another structure of this formula, one built by analogy with a form of Pt₃Te₄, in space group R-3m, lies 58 meV per atom below the crystal."]}, "run_times": {"this_property": ["Our DFT code, r²SCAN single point with density of states (14 atoms, 6×6×6 k-mesh, 11×11×11 k-mesh for the density of states): 10 s on 16 vCPUs (AMD EPYC)."]}}